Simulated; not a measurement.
{"property": "nucleation of a metal on a surface: a small cluster", "metal": "Ir", "atoms": 2, "substrate": "Mo(110), with half a layer of O in threefold hollows (2×1)", "series": ["Ir clusters on Mo(110), with half a layer of O in threefold hollows (2×1), by the number of atoms", "Clusters of 2 atoms on Mo(110), with half a layer of O in threefold hollows (2×1), by the metal", "Clusters of 2 Ir atoms, by the substrate"], "slab": "The slab was cut from the bulk crystal, with 4 atomic layers. The lowest 2 are held at the bulk's places. Its cell has 72 atoms. The pattern of O is borrowed from W(110).", "method": "Plane-wave PAW DFT, with a dipole correction, a 3×3 k-mesh and 0.15 eV of Gaussian smearing, from which the energies are extrapolated to none. r²SCAN+rVV10 (cutoff 570 eV) chose the structures. RPBE (510 eV) and PBEsol (510 eV) relaxed those again wherever they give a value, with no wider search. All are on r²SCAN+rVV10's lattice. In the DFT code each final energy had a search for lower electronic states with collinear spins, which doesn't try every magnetic order. There is no spin–orbit, zero-point or thermal term, and no vibrations were calculated. The free atom is in each method's lowest state, which needn't be the real atom's.", "search": "The learned potentials PET-MAD-S v1.6.0 and PET-OMat-S v1.0.0 (with D3) and a third one relaxed 486 random, grown and altered starts, some of them as deep as the lone adatom, and any that split or came within 4.3 Å of its periodic image was dropped. r²SCAN+rVV10 at 450 eV on a 2×2 k-mesh shifted off Γ began to relax 15 of their low structures, and went on with 2, of which 1 had the full settings. A potential also chose some of the relaxations' steps, but every structure here ends on DFT's own forces (at most 0.06 eV/Å, or 0.08 in the other relaxed methods). The lone adatom was relaxed from a structure that another search had found.", "definitions": "On the learned potentials most of this metal's clusters break bonds of this surface, so flat and heaped ones aren't compared. The energies are of the lowest structure that was met by relaxing clusters onto the surface, and include any reaction, so the binding against free atoms is only a lower bound. A positive binding is a gain.", "known_errors": "This method missed our own marks against measurements. In r²SCAN+rVV10, dimers' binding on metals had a median error of 47% (0.09 eV; always guessing the measured median gives 34%), too strong in 6 of 14, with the right sign in 10 of 11 changes over 0.1 eV. Lone atoms' binding, nearly all on metals, had a median error of 26% (0.53 eV; always guessing the measured median gives 15%), too strong in 21 of 26, with the right sign in 48 of 62 changes over 0.1 eV. Whether the flat cluster of six is the lower gave the observed wetting in 50 of 59 pairs, and wrongly said 'wets' in 9 and 'does not wet' in 0, while guessing that metals alone are wetted gets 50. No nitride, silica or passivated face was among these. A search of twice the effort from another seed, on 5 random pairs of this sort, ended over 0.1 eV lower for 3 of 10 structures and as much higher for 1 (by at most 0.6 eV, or 4% of that one's binding against free atoms).", "doubts": ["Some of these results are doubtful; see the notes after them."], "energies_eV": {"binding per atom, against lone adatoms": {"r²SCAN+rVV10": 0.2, "RPBE": 0.11, "PBEsol": 0.22}, "energy per atom over the bulk metal": {"r²SCAN+rVV10": 1.14, "RPBE": 0.93, "PBEsol": 1.1}, "binding per atom, against free atoms": {"r²SCAN+rVV10": 6.44, "RPBE": 5.59, "PBEsol": 7.28}}, "agreement_on_the_sign": {"binding per atom, against lone adatoms": "all 3 methods agree"}, "structures_in_r²SCAN+rVV10": {"surface_cell_ang": [[10.89, 0.0], [-3.63, 10.27]], "lowest": {"shape": "a line", "distances_between_neighbours_ang": [2.57], "each_atom's_nearest_in_the_slab_ang": ["Mo 2.49, Mo 2.51, Mo 2.68", "O 2.20, Mo 2.49, Mo 2.50"], "heights_over_the_clean_slab's_highest_atom_but_H_ang": [0.7, 0.59], "slab_bonds_parted": {"Mo–O": 4}, "largest_move_of_a_slab_atom_but_H_ang": 3.12, "bader_charge_e": -1.02, "atoms'_Hirshfeld_moments_muB": [0.0, 0.0], "moment_of_the_cell_muB": 0.0, "work_function_eV": 4.92, "binding_within_the_cluster_lifted_off_and_frozen_eV": 3.26, "binding_of_that_frozen_cluster_to_the_slab_eV": 9.62, "distance_to_its_periodic_image_ang": 8.3, "atoms_from_its_middle_ang": ["Ir 0.31 -1.25 0.05", "Ir -0.31 1.25 -0.05"], "nearest_slab_atoms_ang": ["O -0.71 3.36 -0.50", "Mo 1.55 0.06 -1.66", "Mo -1.29 -0.21 -1.82", "Mo 0.64 2.66 -1.88", "Mo -0.49 -2.72 -1.81", "Mo -2.13 2.45 -1.75", "Mo 2.35 -2.59 -1.71", "O -0.72 -4.34 -0.56", "O 2.96 0.99 -0.59"]}}, "lone_adatom": {"binding_against_the_free_atom_eV": {"r²SCAN+rVV10": 6.24, "RPBE": 5.49, "PBEsol": 7.06}, "in_r²SCAN+rVV10": {"each_atom's_nearest_in_the_slab_ang": ["Mo 2.40, Mo 2.44"], "heights_over_the_clean_slab's_highest_atom_but_H_ang": [0.67], "slab_bonds_parted": {"Mo–O": 2}, "largest_move_of_a_slab_atom_but_H_ang": 2.57, "bader_charge_e": -0.67, "atoms'_Hirshfeld_moments_muB": [0.0], "moment_of_the_cell_muB": 0.0, "work_function_eV": 4.92}}, "free_atom's_unpaired_electrons": {"r²SCAN+rVV10": 3.0, "RPBE": 3.0, "PBEsol": 3.0}, "bulk_metal_cohesive_energy_eV": {"r²SCAN+rVV10": 7.58, "RPBE": 6.53, "PBEsol": 8.38}, "clean_slab_in_r²SCAN+rVV10": {"work_function_eV": 5.16}, "notes_on_the_results": {"doubts": ["Under the lone adatom, a slab atom over 4.5 Å away moved by 2.6 Å, so its energy may include a change of the surface itself.", "On the learned potentials, bonds of the slab parted under 94% of the clusters of four that were let down on it. Such structures are many, so a lower one may well have been missed, for the lone adatom too."]}, "run_times": ["relaxations with a learned potential, and not DFT, 3 runs (73 to 74 atoms): 6 to 17 s each on one shared H100.", "search for a cluster's structures on the learned potential PET-MAD-S v1.6.0, 2 runs (73 to 74 atoms): 162 to 470 s each on 8 vCPUs (Intel Xeon).", "search for a cluster's structures on the learned potential PET-OMat-S v1.0.0, 2 runs (73 to 74 atoms): 333 to 844 s each on 8 vCPUs (Intel Xeon).", "r²SCAN+rVV10 points of a first look at a cluster, in the DFT code, 8 runs (73 to 74 atoms): 212 to 379 s each on 8 vCPUs (AMD EPYC, Intel Xeon).", "r²SCAN+rVV10 points of a first look at a cluster (first steps chosen on PET-MAD-S v1.6.0, corrected to them), in the DFT code, 4 runs (73 to 74 atoms): 210 to 348 s each on 8 vCPUs (AMD EPYC).", "r²SCAN+rVV10 points of a first look at a cluster (first steps chosen on PET-OMat-S v1.0.0, corrected to them), in the DFT code, 2 runs (73 to 74 atoms): 233 to 452 s each on 8 vCPUs (AMD EPYC, Intel Xeon).", "r²SCAN+rVV10 points that relax a cluster, with the search for lower states (first steps chosen on PET-MAD-S v1.6.0, corrected to them), in the DFT code (74 atoms): 76 s on one H100.", "search for a cluster's structures at the lone adatom's depth, on the learned potential PET-MAD-S v1.6.0, 2 runs (74 atoms): 69 to 77 s each on 16 vCPUs (AMD EPYC).", "search for a cluster's structures at the lone adatom's depth, on the learned potential PET-OMat-S v1.0.0, 2 runs (74 atoms): 131 to 185 s each on 16 vCPUs (AMD EPYC, Intel Xeon).", "r²SCAN+rVV10 points of a first look at a cluster (first steps chosen on PET-MAD-S v1.6.0, corrected to them), in the DFT code, 4 runs (74 atoms): 21 to 36 s each on one H100.", "r²SCAN+rVV10 points of a first look at a cluster (first steps chosen on PET-OMat-S v1.0.0, corrected to them), in the DFT code, 3 runs (74 atoms): 21 to 26 s each on one H100.", "RPBE points that relax a cluster, with the search for lower states (first steps chosen on PET-MAD-S v1.6.0, corrected to them), in the DFT code (74 atoms): 34 s on one H100.", "PBEsol points that relax a cluster, with the search for lower states (first steps chosen on PET-MAD-S v1.6.0, corrected to them), in the DFT code (74 atoms): 35 s on one H100.", "r²SCAN+rVV10 single points of a cluster lifted off its slab, with the search for lower states, in the DFT code (2 atoms): 18 s on one H100.", "r²SCAN+rVV10 relaxation of a clean slab (72 atoms): 692 s on 16 vCPUs (AMD EPYC).", "test of whether clusters break a slab's bonds, on the learned potential PET-MAD-S v1.6.0 (76 atoms): 118 s on 4 vCPUs (Intel Xeon).", "test of whether clusters break a slab's bonds, on the learned potential PET-OMat-S v1.0.0 (76 atoms): 158 s on 4 vCPUs (Intel Xeon).", "drawing of a cluster's random starts, 5 runs (73 to 75 atoms): 1 to 2 s each on 4 vCPUs (Intel Xeon).", "r²SCAN+rVV10 points that relax a cluster (first steps chosen on PET-MAD-S v1.6.0, corrected to them), in the DFT code (73 atoms): 56 s on 8 vCPUs (AMD EPYC).", "r²SCAN+rVV10 points that relax a cluster (first steps chosen on PET-OMat-S v1.0.0, corrected to them), in the DFT code (73 atoms): 697 s on 8 vCPUs (AMD EPYC).", "r²SCAN+rVV10 points that relax a cluster, with the search for lower states (first steps chosen on PET-MAD-S v1.6.0, corrected to them), in the DFT code, 2 runs (73 atoms): 1,053 to 1,146 s each on 16 vCPUs (AMD EPYC).", "RPBE relaxation of a clean slab, 2 runs (72 atoms): 84 to 401 s each on 16 vCPUs (AMD EPYC).", "RPBE points that relax a cluster, with the search for lower states (first steps chosen on PET-MAD-S v1.6.0, corrected to them), in the DFT code (73 atoms): 409 s on 16 vCPUs (AMD EPYC).", "PBEsol relaxation of a clean slab, 2 runs (72 atoms): 57 to 295 s each on 16 vCPUs (AMD EPYC).", "PBEsol points that relax a cluster, with the search for lower states (first steps chosen on PET-MAD-S v1.6.0, corrected to them), in the DFT code (73 atoms): 436 s on 16 vCPUs (AMD EPYC).", "r²SCAN+rVV10 points that relax a cluster, with the search for lower states, in the DFT code (73 atoms): 53 s on one H100.", "RPBE points that relax a cluster, with the search for lower states, in the DFT code (73 atoms): 51 s on one H100.", "PBEsol points that relax a cluster, with the search for lower states, in the DFT code (73 atoms): 33 s on one H100.", "r²SCAN+rVV10 single point of a clean slab, with the search for lower states, in the DFT code (72 atoms): 1,004 s on 16 vCPUs (Intel Xeon).", "r²SCAN+rVV10 states of a free atom in the DFT code (1 atoms): 242 s on 8 vCPUs (AMD EPYC).", "r²SCAN+rVV10 relaxation of a bulk metal in the DFT code (1 atoms): 12 s on 8 vCPUs (AMD EPYC).", "RPBE single point of a clean slab, with the search for lower states, in the DFT code (72 atoms): 368 s on 16 vCPUs (AMD EPYC).", "RPBE states of a free atom in the DFT code (1 atoms): 68 s on 8 vCPUs (AMD EPYC).", "RPBE relaxation of a bulk metal in the DFT code (1 atoms): 8 s on 8 vCPUs (AMD EPYC).", "PBEsol single point of a clean slab, with the search for lower states, in the DFT code (72 atoms): 280 s on 16 vCPUs (AMD EPYC).", "PBEsol states of a free atom in the DFT code (1 atoms): 33 s on 8 vCPUs (AMD EPYC).", "PBEsol relaxation of a bulk metal in the DFT code (1 atoms): 8 s on 8 vCPUs (AMD EPYC)."]}